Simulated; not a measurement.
{"series": "The 180° wall on (010), with the tetragonal pattern reversed and the polar layers in register, which is locally Pbca, moving so that each oxygen stays within its own tetrahedron of cations, in HfO₂ alloyed with Zr, in arrangement 1", "what_changes": "the share of its Hf that is replaced", "about": "These values are gathered from the members' own records, and the series may have further members that aren't given here. A pair of members is compared in the methods that have both. The methods disagree on it if two put it in opposite orders, each by more than any stated margin, and it's otherwise too close to tell if one is within that margin. Signs are counted likewise. A percentage is null where the mean size is within the margin. Agreement between methods doesn't show that they're right.", "quantities": [{"quantity": "the wall's energy, in mJ/m²", "methods_and_checks": ["Plane-wave PAW DFT at 0 K in the DFT code. The structures are r²SCAN+rVV10's, and the other methods are single points on those, scaled to their own lattices. No directly measured wall energy was found to check these against."], "members": [{"member": "12.5%", "r²SCAN+rVV10": -39.0, "r²SCAN": -28.0, "PBEsol": -31.0, "LDA": -39.0, "HSE06": -19.0}, {"member": "25.0%", "r²SCAN+rVV10": -37.0, "r²SCAN": -26.0, "PBEsol": -29.0, "LDA": -38.0, "HSE06": -17.0}, {"member": "37.5%", "r²SCAN+rVV10": -34.0, "r²SCAN": -23.0, "PBEsol": -26.0, "LDA": -35.0, "HSE06": -14.0}, {"member": "50.0%", "r²SCAN+rVV10": -31.0, "r²SCAN": -20.0, "PBEsol": -24.0, "LDA": -32.0, "HSE06": -11.0}, {"member": "62.5%", "r²SCAN+rVV10": -30.0, "r²SCAN": -19.0, "PBEsol": -22.0, "LDA": -31.0, "HSE06": -9.0}, {"member": "75.0%", "r²SCAN+rVV10": -29.0, "r²SCAN": -18.0, "PBEsol": -21.0, "LDA": -30.0, "HSE06": -7.0}, {"member": "87.5%", "r²SCAN+rVV10": -25.0, "r²SCAN": -14.0, "PBEsol": -18.0, "LDA": -26.0, "HSE06": -4.0}], "agreement": {"margin": 10.0, "all methods": {"on_each_member's_sign": {"agree": 4, "disagree": 0, "too_close_to_tell": 3}, "on_each_pair's_order": {"agree": 2, "disagree": 0, "too_close_to_tell": 19}}, "r²SCAN against r²SCAN+rVV10": {"on_each_member's_sign": {"agree": 7, "disagree": 0}, "on_each_pair's_order": {"agree": 2, "disagree": 0, "too_close_to_tell": 19}, "mean_difference": 11.0, "mean_absolute_difference_as_percent_of_the_mean_size": 34.2, "mean_absolute_difference_in_changes_between_members_as_percent_of_their_mean_size": null}, "PBEsol against r²SCAN+rVV10": {"on_each_member's_sign": {"agree": 7, "disagree": 0}, "on_each_pair's_order": {"agree": 2, "disagree": 0, "too_close_to_tell": 19}, "mean_difference": 7.71, "mean_absolute_difference_as_percent_of_the_mean_size": 24.0, "mean_absolute_difference_in_changes_between_members_as_percent_of_their_mean_size": null}, "LDA against r²SCAN+rVV10": {"on_each_member's_sign": {"agree": 7, "disagree": 0}, "on_each_pair's_order": {"agree": 2, "disagree": 0, "too_close_to_tell": 19}, "mean_difference": -0.857, "mean_absolute_difference_as_percent_of_the_mean_size": 2.7, "mean_absolute_difference_in_changes_between_members_as_percent_of_their_mean_size": null}, "HSE06 against r²SCAN+rVV10": {"on_each_member's_sign": {"agree": 4, "disagree": 0, "too_close_to_tell": 3}, "on_each_pair's_order": {"agree": 2, "disagree": 0, "too_close_to_tell": 19}, "mean_difference": 20.6, "mean_absolute_difference_as_percent_of_the_mean_size": 64.0, "mean_absolute_difference_in_changes_between_members_as_percent_of_their_mean_size": null}}}, {"quantity": "the mean barrier to one step of the wall, in mJ/m²", "methods_and_checks": ["Plane-wave PAW DFT at 0 K in the DFT code. The structures are r²SCAN+rVV10's, and the other methods are single points on those, scaled to their own lattices. These barriers are for a periodic cell, and none has been checked against a measurement. In AlN eight defects' effects on one changed by 100% of their mean size, on average, in a cell of twice the area."], "members": [{"member": "12.5%", "r²SCAN+rVV10": 637.0, "r²SCAN": 613.0, "PBEsol": 577.0, "LDA": 605.0, "HSE06": 571.0}, {"member": "25.0%", "r²SCAN+rVV10": 636.0, "r²SCAN": 612.0, "PBEsol": 573.0, "LDA": 601.0, "HSE06": 564.0}, {"member": "37.5%", "r²SCAN+rVV10": 612.0, "r²SCAN": 588.0, "PBEsol": 550.0, "LDA": 576.0, "HSE06": 543.0}, {"member": "50.0%", "r²SCAN+rVV10": 590.0, "r²SCAN": 566.0, "PBEsol": 529.0, "LDA": 553.0, "HSE06": 523.0}, {"member": "62.5%", "r²SCAN+rVV10": 581.0, "r²SCAN": 560.0, "PBEsol": 521.0, "LDA": 541.0, "HSE06": 514.0}, {"member": "75.0%", "r²SCAN+rVV10": 561.0, "r²SCAN": 540.0, "PBEsol": 503.0, "LDA": 520.0, "HSE06": 497.0}, {"member": "87.5%", "r²SCAN+rVV10": 540.0, "r²SCAN": 520.0, "PBEsol": 483.0, "LDA": 499.0, "HSE06": 478.0}], "agreement": {"margin": 10.0, "all methods": {"on_each_member's_sign": {"agree": 7, "disagree": 0}, "on_each_pair's_order": {"agree": 19, "disagree": 0, "too_close_to_tell": 2}}, "r²SCAN against r²SCAN+rVV10": {"on_each_member's_sign": {"agree": 7, "disagree": 0}, "on_each_pair's_order": {"agree": 19, "disagree": 0, "too_close_to_tell": 2}, "mean_difference": -22.6, "mean_absolute_difference_as_percent_of_the_mean_size": 3.8, "mean_absolute_difference_in_changes_between_members_as_percent_of_their_mean_size": 4.4}, "PBEsol against r²SCAN+rVV10": {"on_each_member's_sign": {"agree": 7, "disagree": 0}, "on_each_pair's_order": {"agree": 19, "disagree": 0, "too_close_to_tell": 2}, "mean_difference": -60.1, "mean_absolute_difference_as_percent_of_the_mean_size": 10.1, "mean_absolute_difference_in_changes_between_members_as_percent_of_their_mean_size": 5.7}, "LDA against r²SCAN+rVV10": {"on_each_member's_sign": {"agree": 7, "disagree": 0}, "on_each_pair's_order": {"agree": 19, "disagree": 0, "too_close_to_tell": 2}, "mean_difference": -37.4, "mean_absolute_difference_as_percent_of_the_mean_size": 6.3, "mean_absolute_difference_in_changes_between_members_as_percent_of_their_mean_size": 9.1}, "HSE06 against r²SCAN+rVV10": {"on_each_member's_sign": {"agree": 7, "disagree": 0}, "on_each_pair's_order": {"agree": 19, "disagree": 0, "too_close_to_tell": 2}, "mean_difference": -66.7, "mean_absolute_difference_as_percent_of_the_mean_size": 11.2, "mean_absolute_difference_in_changes_between_members_as_percent_of_their_mean_size": 8.7}}}]}